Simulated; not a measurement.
{"reaction": "ZnCl2 + CH3CH(CH3)OH → Zn(CH3CH(CH3)O)Cl + HCl", "what": "Protolysis in the gas: the CH3CH(CH3)O of CH3CH(CH3)OH takes the place of Cl on Zn, and that leaves with its H.", "abbreviations": {"CH3CH(CH3)O": "isopropoxide"}, "about": "One reaction of two uncharged molecules in the gas. The first is a precursor for atomic layer or chemical vapour deposition, a fragment of one or the product of its earlier exchanges, and the other a co-reactant, etchant, by-product or radical that it may meet. Such reactions run where doses overlap, and are only analogues of those on a surface. The reaction was listed by rule, so the same pair may react faster in another way, and its molecules may never have been made. Each is taken as a monomer, though some, such as BH3 and many of Al's, dimerise. Formulas show which atoms are joined, and no multiple bonds.", "method": {"program": "PySCF 2.15.1, in Gaussian basis sets with density fitting. Elements beyond Kr have scalar-relativistic core potentials, and lighter ones no relativity.", "search": "The learned potential OrbMol-v2 searched each molecule's shapes, conformers and spins. It sought the path from random guesses with the bonds half made, and by drawing the free molecules together, and followed each saddle down on both sides. Isomers of one complex are taken to interconvert freely.", "structures": "The lowest few forms of each molecule and the lowest path's saddles were relaxed in ωB97X-D3(BJ), in def2-TZVP with def2-SVP on C and H. So were that path's intermediates, and the reactants' complex and the deepest one where the potential binds them by over 34 kJ/mol, in one whole spin. That functional also gave the harmonic vibrations (by finite differences), the dipoles, the Mayer bond orders and the Hirshfeld charges, whose free atoms are spherical, spin-restricted Hartree–Fock ones.", "energies": "Single points on those structures in def2-TZVPD, with no counterpoise correction. ωB97M-V is the main method, and each molecule has the spin that is lowest in it. Open shells are unrestricted, and so is a singlet saddle, pair's complex or molecule with a partly filled d shell, where ωB97X-D3(BJ) finds that lower. Those states were tested for stability only in that functional, from which the others start. The d⁰ molecules of Cr, Ru and Os were tested too, unless a doubt says otherwise, but are taken as open shells only where all four functionals prefer that by 8 kJ/mol or more, since exact exchange favours it. Other singlet molecules are restricted and untested. r²SCAN has no exact exchange, and usually puts barriers too low. Spin–orbit coupling is left out, but for the levels of free O, OH and halogen atoms, which are from separate first-order PBE0 runs in our DFT code.", "CCSD(T)": "On restricted Hartree–Fock orbitals with a frozen core, in def2-TZVPP, plus MP2's change on going to def2-QZVPP. It isn't extrapolated to a complete basis. Transition metals' outer s and p shells, and the d shells of Ga to Br and In to I, are correlated in these valence bases with no counterpoise correction, which overbinds their saddles and complexes (by up to 26 kJ/mol, or 39%, in a few tests in MP2).", "thermal_terms": "Ideal gases at 1 bar, of rigid rotors with unscaled harmonic vibrations, each in one conformer. The entropy of modes under about 100 cm⁻¹ is damped by Grimme's formula. All the methods share these terms.", "rates": "Transition-state theory from the free reactants over each saddle, with Eckart's tunnelling. That is in series with their meeting, as hard spheres 5 Å across, and with the products' parting, by detailed balance with such a meeting (or for a single product, with its falling apart at kT/h). They're forward rates, in the limit of high pressure, with any complex in a steady state. An error of 10 kJ/mol changes one eightfold at 300 °C. The shared entropies' error can be tenfold too, and isn't in the spread."}, "known_errors": ["Against measurements on small molecules, ωB97M-V missed three of our five marks. Its reaction enthalpies are off by 7 kJ/mol on average (8%) in 27 cases with no transition metal, which passed, and by 20 (24%) in 14 with one, which missed. Its 16 rates of abstraction are off threefold on average, which passed. Its 12 other rates are off twentyfold, and their changes between like cases by 106%, which missed. The worst are its only two of transition metals: Ti(NMe2)4 with NH3 is ten million times too slow, for no known reason, and Fe(CO)4 with H2, which changes spin, 20,000 times too fast. Its 20 activation energies are off by 7 kJ/mol (42%), which missed. In that order CCSD(T), which lacks that Ti case, is off by 6%, 16%, elevenfold, eightfold and 21%. Four more cases have no calculated rate. Nearly all the rates are of silanes and germanes, and none is of Mo, W, Ru, Rh or Ir, nor of an exchange between centres, a silylation, an addition to an oxo or a transfer of O.", "In 47 random cases with a rate, most of them small, a separate search from other random starts gave one over ten times higher in 1 (2%), by 300,000 times, and over ten times lower in 2.", "DFT refines only the potential's lowest saddle for a stage, unless that fails. "], "molecules": {"ZnCl2": {"spin": "singlet", "reacting_bonds": ["Zn–Cl 2.08 Å, order 1.10"], "charges_e": ["Zn +0.56"], "dipole_D": 0.03, "symmetry_number": 2}, "CH3CH(CH3)OH": {"spin": "singlet", "reacting_bonds": ["H–O 0.96 Å, order 0.98"], "dipole_D": 1.7, "symmetry_number": 1}, "Zn(CH3CH(CH3)O)Cl": {"spin": "singlet", "reacting_bonds": ["Zn–O 1.77 Å, order 0.97"], "charges_e": ["Zn +0.58"], "dipole_D": 2.04, "symmetry_number": 1}, "HCl": {"spin": "singlet", "reacting_bonds": ["H–Cl 1.28 Å, order 0.99"], "dipole_D": 1.26, "symmetry_number": 1}}, "reaction_enthalpy_at_298_K_kJ_mol": {"ωB97M-V": 85.6, "PW6B95-D3(BJ)": 86.2, "PBE0-D3(BJ)": 86.8, "r²SCAN-D4": 79.2, "CCSD(T)": 79.3, "range": "7.6 kJ/mol, 9% of their mean size", "signs": "agree"}, "of_which_zero_point_kJ_mol": -12.2, "reaction_entropy_at_298_K_J_mol_K": -10.4, "ωB97M-V_reaction_free_energy_at_1_bar_kJ_mol": {"100 °C": 89.9, "200 °C": 91.6, "300 °C": 93.2, "400 °C": 94.9}, "paths": [{"whole_spin": "singlet", "tries": 72, "path": "The lowest found. A lower one may exist.", "stages": [{"no_barrier": "On the potential the free products can fall together into the reactants' complex with no barrier. ωB97X-D3(BJ) single points at 21 places on that approach, from +4 to -185 kJ/mol over those molecules in their lowest spins, show none over 4 kJ/mol, though one between two of them wouldn't show, and that functional and basis tend to bind more than ωB97M-V does."}], "lowest_complexes_found": [{"what": "the reactants' complex", "enthalpy_over_the_free_reactants_at_298_K_kJ_mol": {"ωB97M-V": -78.9, "PW6B95-D3(BJ)": -74.5, "PBE0-D3(BJ)": -77.3, "r²SCAN-D4": -82.1, "range": "7.6 kJ/mol, 10% of their mean size", "signs": "agree"}, "entropy_at_298_K_J_mol_K": -138.3, "parting": ["Zn–Cl 2.14 Å, order 1.01", "H–O 0.97 Å, order 0.95"], "forming": ["Zn–O 2.08 Å, order 0.30", "H–Cl 3.08 Å, order 0.00"], "charge_on_the_first_reactants_atoms_e": -0.21}]}], "rates": {"no_saddle": "The methods enter only by the reaction's free energy, so their agreement says nothing of the rate's error.", "°C": [100, 200, 300, 400], "log10_rate_constant_cm3_per_molecule_and_s": {"ωB97M-V": [-22.0, -19.4, -17.8, -16.6], "PW6B95-D3(BJ)": [-22.1, -19.5, -17.9, -16.7], "PBE0-D3(BJ)": [-22.2, -19.6, -17.9, -16.7], "r²SCAN-D4": [-21.1, -18.7, -17.2, -16.1], "CCSD(T)": [-21.1, -18.8, -17.2, -16.1], "range": [1.1, 0.9, 0.7, 0.6]}, "ωB97M-V_log10_chance_per_collision": [-12.5, -10.0, -8.4, -7.3], "ωB97M-V_limited_at_300_°C_by": "the products' parting, so this is only a ceiling, and the need to line up can make the real rate far lower"}, "run_times": ["search over shapes, conformers and spins, with the learned potential OrbMol-v2, 4 runs (2 to 13 atoms): 10 to 48 s each on 4 vCPUs (AMD EPYC, Intel Xeon).", "ωB97X-D3(BJ) relaxations and vibrations, and single points in four functionals, in PySCF, 3 runs (2 to 12 atoms): 8 to 201 s each on 4 vCPUs (AMD EPYC, Intel Xeon).", "ωB97X-D3(BJ) relaxations and vibrations, and single points in four functionals, in PySCF (13 atoms): 714 s on 8 vCPUs (Intel Xeon).", "search for a reaction's path, with the learned potential OrbMol-v2 (15 atoms): 437 s on 16 vCPUs (AMD EPYC).", "ωB97X-D3(BJ) single points along a path, in PySCF (15 atoms): 287 s on 8 vCPUs (AMD EPYC).", "ωB97X-D3(BJ) relaxation of a complex, its vibrations, and single points in four functionals, in PySCF (15 atoms): 1,033 s on 8 vCPUs (AMD EPYC).", "CCSD(T) in a triple-zeta basis, and MP2 in that and a quadruple-zeta one, in PySCF, 2 runs (2 to 3 atoms): 4 to 117 s each on 4 vCPUs (AMD EPYC, Intel Xeon).", "CCSD(T) in a triple-zeta basis, and MP2 in that and a quadruple-zeta one, in PySCF (12 atoms): 253 s on 8 vCPUs (Intel Xeon).", "CCSD(T) in a triple-zeta basis, and MP2 in that and a quadruple-zeta one, in PySCF (13 atoms): 2,262 s on 16 vCPUs (AMD EPYC)."]}